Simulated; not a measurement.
{"series": "The cleavage of zinc-blende BN", "what_changes": "the plane", "about": "These values are gathered from the members' own records, and the series may have further members that aren't given here. A pair of members is compared in the methods that have both. The methods disagree on it if two put it in opposite orders, each by more than any stated margin, and it's otherwise too close to tell if one is within that margin. Signs are counted likewise. A percentage is null where the mean size is within the margin. Agreement between methods doesn't show that they're right.", "quantities": [{"quantity": "the lowest relaxed work of separation, in J/m²", "methods_and_checks": ["The work of separation is the energy to part the crystal at a cut, per unit area, and so is the sum of the two new faces' energies. The rigid one moves the two sides apart with no atom relaxed, and the traction is its slope with the opening. r²SCAN relaxed a member in VASP 6.6.1 (a patched build), and any other functional is a single point on its structures, strained to its own lattice but for HSE06 and r²SCAN+rVV10. On the cases calculated so far, the main method missed its check against published measurements, most of them taken from abstracts or at second hand: Griffith's toughness was off by 31% (0.18 MPa√m) at the median of 37 measured planes of brittle crystals, and too low in 25, and the order was right in 92% of the pairs whose measurements differ by over 30%. The plane of lowest toughness was one that is seen to cleave most readily in 36 of 47 crystals."], "members": [{"note": "The narrow slab's relaxation reaches its held middle, whose bonds changed by up to 2.6% and whose forces reach 0.8 eV/Å. So a thicker slab may give a lower work. The narrow slab relaxed without the dipole correction, though its faces' levels differ by 1.9 eV. With it its ions would move a little, and those levels with them. The cut's two faces differ, and charge or a field can pass between them through so thin a slab. The work may then depend on its thickness. The rigid cut has no gap, as is usual for a polar cut, whose work may be much lower with a stepped cut in a larger cell than was searched. "}, {"note": "The narrow slab relaxed without the dipole correction, though its faces' levels differ by 1.4 eV. With it its ions would move a little, and those levels with them. The cut's two faces differ, and charge or a field can pass between them through so thin a slab. The work may then depend on its thickness. The rigid cut has no gap, as is usual for a polar cut, whose work may be much lower with a stepped cut in a larger cell than was searched.", "r2SCAN": 9.59, "PBEsol": 10.06, "r2SCAN+rVV10": 10.3, "HSE06": 9.95}, {"r2SCAN": 5.37, "PBEsol": 6.29, "r2SCAN+rVV10": 6.28, "HSE06": 5.95}]}, {"quantity": "the rigid work of separation, in J/m²", "methods_and_checks": ["The work of separation is the energy to part the crystal at a cut, per unit area, and so is the sum of the two new faces' energies. The rigid one moves the two sides apart with no atom relaxed, and the traction is its slope with the opening. r²SCAN relaxed a member in VASP 6.6.1 (a patched build), and any other functional is a single point on its structures, strained to its own lattice but for HSE06 and r²SCAN+rVV10. On the cases calculated so far, the main method missed its check against published measurements, most of them taken from abstracts or at second hand: Griffith's toughness was off by 31% (0.18 MPa√m) at the median of 37 measured planes of brittle crystals, and too low in 25, and the order was right in 92% of the pairs whose measurements differ by over 30%. The plane of lowest toughness was one that is seen to cleave most readily in 36 of 47 crystals."], "members": [{"note": "The narrow slab's relaxation reaches its held middle, whose bonds changed by up to 2.6% and whose forces reach 0.8 eV/Å. So a thicker slab may give a lower work. The narrow slab relaxed without the dipole correction, though its faces' levels differ by 1.9 eV. With it its ions would move a little, and those levels with them. The cut's two faces differ, and charge or a field can pass between them through so thin a slab. The work may then depend on its thickness. The rigid cut has no gap, as is usual for a polar cut, whose work may be much lower with a stepped cut in a larger cell than was searched. ", "r2SCAN": 13.17, "PBEsol": 13.53, "r2SCAN+rVV10": 13.77}, {"note": "The narrow slab relaxed without the dipole correction, though its faces' levels differ by 1.4 eV. With it its ions would move a little, and those levels with them. The cut's two faces differ, and charge or a field can pass between them through so thin a slab. The work may then depend on its thickness. The rigid cut has no gap, as is usual for a polar cut, whose work may be much lower with a stepped cut in a larger cell than was searched.", "r2SCAN": 18.91, "PBEsol": 18.58, "r2SCAN+rVV10": 19.49}, {"r2SCAN": 9.8, "PBEsol": 9.92, "r2SCAN+rVV10": 10.42}]}, {"quantity": "the peak of the rigid traction, in GPa", "methods_and_checks": ["The work of separation is the energy to part the crystal at a cut, per unit area, and so is the sum of the two new faces' energies. The rigid one moves the two sides apart with no atom relaxed, and the traction is its slope with the opening. r²SCAN relaxed a member in VASP 6.6.1 (a patched build), and any other functional is a single point on its structures, strained to its own lattice but for HSE06 and r²SCAN+rVV10. On the cases calculated so far, the main method missed its check against published measurements, most of them taken from abstracts or at second hand: Griffith's toughness was off by 31% (0.18 MPa√m) at the median of 37 measured planes of brittle crystals, and too low in 25, and the order was right in 92% of the pairs whose measurements differ by over 30%. The plane of lowest toughness was one that is seen to cleave most readily in 36 of 47 crystals."], "members": [{"note": "The narrow slab's relaxation reaches its held middle, whose bonds changed by up to 2.6% and whose forces reach 0.8 eV/Å. So a thicker slab may give a lower work. The narrow slab relaxed without the dipole correction, though its faces' levels differ by 1.9 eV. With it its ions would move a little, and those levels with them. The cut's two faces differ, and charge or a field can pass between them through so thin a slab. The work may then depend on its thickness. The rigid cut has no gap, as is usual for a polar cut, whose work may be much lower with a stepped cut in a larger cell than was searched. ", "r2SCAN": 100.2, "PBEsol": 98.4, "r2SCAN+rVV10": 101.4}, {"note": "The narrow slab relaxed without the dipole correction, though its faces' levels differ by 1.4 eV. With it its ions would move a little, and those levels with them. The cut's two faces differ, and charge or a field can pass between them through so thin a slab. The work may then depend on its thickness. The rigid cut has no gap, as is usual for a polar cut, whose work may be much lower with a stepped cut in a larger cell than was searched.", "r2SCAN": 187.9, "PBEsol": 178.7, "r2SCAN+rVV10": 188.6}, {"r2SCAN": 90.8, "PBEsol": 91.5, "r2SCAN+rVV10": 92.0}]}, {"quantity": "Griffith's toughness at its least, in MPa√m", "methods_and_checks": ["The work of separation is the energy to part the crystal at a cut, per unit area, and so is the sum of the two new faces' energies. The rigid one moves the two sides apart with no atom relaxed, and the traction is its slope with the opening. r²SCAN relaxed a member in VASP 6.6.1 (a patched build), and any other functional is a single point on its structures, strained to its own lattice but for HSE06 and r²SCAN+rVV10. On the cases calculated so far, the main method missed its check against published measurements, most of them taken from abstracts or at second hand: Griffith's toughness was off by 31% (0.18 MPa√m) at the median of 37 measured planes of brittle crystals, and too low in 25, and the order was right in 92% of the pairs whose measurements differ by over 30%. The plane of lowest toughness was one that is seen to cleave most readily in 36 of 47 crystals."], "members": [{"note": "The narrow slab's relaxation reaches its held middle, whose bonds changed by up to 2.6% and whose forces reach 0.8 eV/Å. So a thicker slab may give a lower work. The narrow slab relaxed without the dipole correction, though its faces' levels differ by 1.9 eV. With it its ions would move a little, and those levels with them. The cut's two faces differ, and charge or a field can pass between them through so thin a slab. The work may then depend on its thickness. The rigid cut has no gap, as is usual for a polar cut, whose work may be much lower with a stepped cut in a larger cell than was searched. "}, {"note": "The narrow slab relaxed without the dipole correction, though its faces' levels differ by 1.4 eV. With it its ions would move a little, and those levels with them. The cut's two faces differ, and charge or a field can pass between them through so thin a slab. The work may then depend on its thickness. The rigid cut has no gap, as is usual for a polar cut, whose work may be much lower with a stepped cut in a larger cell than was searched.", "r2SCAN": 2.89}, {"r2SCAN": 2.16}]}]}